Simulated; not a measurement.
{"series": "Defects on a site of In in bixbyite In2O3, at the charge +3", "what_changes": "the guest", "about": "These values are gathered from the members' own records, and the series may have further members that aren't given here. A pair of members is compared in the methods that have both. The methods disagree on it if two put it in opposite orders, each by more than any stated margin, and it's otherwise too close to tell if one is within that margin. Signs are counted likewise. A percentage is null where the mean size is within the margin. Agreement between methods doesn't show that they're right.", "quantities": [{"quantity": "the relaxation volume with the Fermi level tied to the conduction band's edge, in Å³", "methods_and_checks": ["Plane-wave PAW DFT, from supercells' stresses, with each method on its own lattice. Against measurements, and as a share of their mean size, HSE06 missed the volumes of 12 dopants in Si, Ge, GaAs and diamond by 20% on average, the pressure shifts of 16 levels in Si, Ge, GaAs and InP by 19%, and the traceless dipoles of 6 defects in Si and diamond by 26%, with every clear sign right. Most of those levels' shifts are largely the band's own. No other host was checked, and so no oxide or nitride."], "members": [{"member": "Mo on a site of In", "note": "This volume probably depends on the supercell.", "HSE06": 19.1, "DD-r²SCAN": 17.9, "r²SCAN": 17.6}, {"member": "Os on a site of In", "note": "This volume probably depends on the supercell.", "HSE06": 18.4, "DD-r²SCAN": 17.4, "r²SCAN": 17.0}, {"member": "Re on a site of In", "note": "This volume probably depends on the supercell.", "HSE06": 19.5, "DD-r²SCAN": 18.4, "r²SCAN": 18.1}, {"member": "Tc on a site of In", "note": "This volume probably depends on the supercell.", "HSE06": 19.1, "DD-r²SCAN": 17.9, "r²SCAN": 17.5}, {"member": "W on a site of In", "note": "This volume probably depends on the supercell.", "HSE06": 19.0, "DD-r²SCAN": 17.9, "r²SCAN": 17.5}], "agreement": {"margin": 0.7, "all methods": {"on_each_member's_sign": {"agree": 5, "disagree": 0}, "on_each_pair's_order": {"agree": 1, "disagree": 0, "too_close_to_tell": 9}}, "DD-r²SCAN against HSE06": {"on_each_member's_sign": {"agree": 5, "disagree": 0}, "on_each_pair's_order": {"agree": 1, "disagree": 0, "too_close_to_tell": 9}, "mean_difference": -1.12, "mean_absolute_difference_as_percent_of_the_mean_size": 5.9, "mean_absolute_difference_in_changes_between_members_as_percent_of_their_mean_size": null}, "r²SCAN against HSE06": {"on_each_member's_sign": {"agree": 5, "disagree": 0}, "on_each_pair's_order": {"agree": 1, "disagree": 0, "too_close_to_tell": 9}, "mean_difference": -1.48, "mean_absolute_difference_as_percent_of_the_mean_size": 7.8, "mean_absolute_difference_in_changes_between_members_as_percent_of_their_mean_size": null}}}]}